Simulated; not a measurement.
{"property": "binding of a point defect to a dislocation", "host": "Rh", "host_structure": "fcc", "dislocation": "1/2⟨110⟩ 60° dislocation", "burgers_vector": "1/2⟨110⟩, 2.67 Å long", "line": "⟨110⟩", "glide_plane": "{111}", "defect": "Rh vacancy", "series": ["Substitutes for Rh, and its vacancy, at the 1/2⟨110⟩ 60° dislocation in Rh, by defect", "Rh vacancy at the dislocations of Rh, by dislocation", "A vacancy at the 1/2⟨110⟩ 60° dislocation in fcc elements, by host"], "definition": "The defect's energy in the perfect crystal less that at its best place found at the core, each over the same cell without it, so that a positive value means attraction. The defect is defined by the atoms added and removed, and may take any shape.", "cell": "A periodic cell of 630 atoms, 8.0 Å long along the line, has two straight dislocations of opposite sign. Each lies 24 Å from the nearest other, and the cell was strained to cancel its mean normal stresses across the line, which leaves shear stresses of up to 1.8 GPa. Like dislocations repeat every 41 Å on a glide plane, which makes a split or spread core narrower than a lone one. One dislocation takes the defect.", "method": "Plane-wave PAW DFT in our DFT code, at 0 K, with no vibrations or spin–orbit coupling. Every run has a cutoff of 330 eV (the middle of its fade, and below the program's default for many elements), with our DFT code's larger frozen core for Rh, and Gaussian smearing of 0.25 eV. PBEsol relaxed the structures, at its own lattice. The values in r²SCAN and RPBE are single points on those, scaled to each one's own volume. Each supercell's energy follows our DFT code's search for lower electronic states, magnetic ones included. The reference is a perfect supercell of 243 atoms with the same length along the line. Forces are under 0.02 eV/Å, with the atoms over 11 Å across the line from the defect held, on a 1×1×2 k-mesh that is shifted by a quarter step. Half-shifted meshes of 2×3×8 and 3×3×8 in the two cells, run from the same moments with no new search, change PBEsol's binding by -0.03 eV, which is added to each method's value. They also decide between places within 0.08 eV.", "search": "At the core the learned potential PET-MAD made 42 relaxations, from unlike sites and from random leaps. DFT relaxed 4 structures: the lowest of those and some sites picked for their strain or bonding. The perfect crystal was searched likewise, with 1 in DFT.", "known_errors": "This kind of calculation narrowly missed its check against measurements. r²SCAN gave 9 of 13 bindings within a factor of 1.5 (median error 18%), while H in Al, N in Fe, O in Ta and Ag in Al were 36 to 70% too weak. Differences between like cases had 13 of 16 signs right, but a median error of 53%, where 50% was allowed. That covers only the hosts Al, Fe, Ni, Cu, Ag, Ta and W. In a test with embedded-atom potentials, this cell bound a vacancy 15% more strongly in Al and 26% more strongly in Cu than a cell over twice as wide. In 5 DFT repeats, a line at least half as long again changed the binding by 0.015 eV (3%) on average. In 11 random cases, a search twice as wide and from another seed changed none by over 0.03 eV (3%). On nine bindings in Al, Cu, Mo and W, eight of them in smaller cells, r²SCAN in VASP differed by 0.012 eV (2%) on average, and by at most 0.035 eV (9%). On 27 in Al, Nb and Ta it differed by 0.029 eV (4%) on average, and most for Fe, whose moments differed too: by 0.12 eV (14%) in Ta, and by 0.23 eV in Nb, where our DFT code found no binding. In 58 tests of r²SCAN, PBEsol and RPBE on small cells, these settings gave forces within 0.5% of those at 600 eV with the default cores.", "binding_energy_eV": {"PBEsol": 0.87, "r²SCAN": 0.8, "RPBE": 0.73}, "agreement": "All find attraction. They span 0.14 eV, or 18% of their mean size.", "by_place": {"about": "PBEsol's binding at each unlike place that it relaxed, on the relaxations' mesh, plus the finer meshes' change of the best place's binding. So the other rows can be 0.1 eV off.", "columns": ["x from the core's middle (Å)", "y", "the clean site's volume (% over the crystal's)", "nearest atoms", "binding (eV)"], "rows": [[-2.9, -1.0, -2.5, "11 Rh at 2.39–2.71 Å from the defect's middle", 0.87], [-0.7, -0.9, -1.9, "11 Rh at 2.39–2.74 Å from the defect's middle", 0.78], [6.0, -0.9, -0.8, "11 Rh at 2.36–2.72 Å from the defect's middle", 0.65], [3.1, -11.9, -0.2, "12 Rh at 2.60–2.66 Å from the defect's middle", 0.05, "between the dislocations"]]}, "structures_in_PBEsol": {"about": "Of the main states. Atoms are given in Å from the middle of the defect, with z along the line, and at the core y normal to {111}. The crystal's nearest neighbours are 2.67 Å apart.", "clean_core": {"atoms_unlike_the_crystal's_by_common_neighbour_analysis_in_2.67_ang_of_line": {"hcp": 7, "other": 3}}, "at_the_core": {"ang_from_the_core's_middle": 3.1, "side": "the extra half-plane's (compressed)", "clean_site's_Voronoi_volume_percent_over_the_crystal's": -2.5, "nearest_atoms": "11 Rh at 2.39–2.71 Å from the defect's middle", "ang_off_its_site": 0.0, "host_atoms_that_moved_over_0.3_bonds": 0, "moment_added_to_the_cell_muB": 0.0, "atoms": ["Rh -2.03 0.07 -1.26", "Rh 0.11 2.11 -1.19", "Rh -2.05 0.05 1.31", "Rh 2.08 0.05 1.27", "Rh 2.08 0.06 -1.30", "Rh 0.72 -2.16 1.22", "Rh 0.20 2.18 1.42", "Rh -1.47 -2.17 -0.06", "Rh 0.73 -2.18 -1.42", "Rh 0.01 -0.04 2.71", "Rh 0.02 -0.06 -2.71", "Rh -2.35 2.30 0.10", "Rh 2.70 2.25 0.12", "Rh 2.94 -2.16 -0.14", "Rh -1.49 -2.17 2.61", "Rh -1.49 -2.17 -2.73"]}, "in_the_perfect_crystal": {"nearest_atoms": "12 Rh at 2.63–2.65 Å from the defect's middle", "ang_off_its_site": 0.0, "host_atoms_that_moved_over_0.3_bonds": 0, "moment_added_to_the_cell_muB": 0.0, "atoms": ["Rh 0.76 -2.14 -1.32", "Rh 0.76 -2.15 1.32", "Rh 2.28 0.00 -1.32", "Rh -0.76 2.15 1.32", "Rh -0.76 2.15 -1.32", "Rh 2.28 0.00 1.32", "Rh -2.28 0.00 1.32", "Rh -2.28 0.00 -1.32", "Rh -1.53 -2.16 0.00", "Rh 1.53 2.16 0.00", "Rh 0.00 0.00 -2.65", "Rh 0.00 0.00 2.65", "Rh 3.07 -2.17 0.00", "Rh -3.07 2.17 0.00", "Rh -1.54 -2.17 -2.66", "Rh -1.54 -2.17 2.67", "Rh 1.53 2.17 -2.66", "Rh 1.53 2.17 2.67"]}}, "run_times": ["PBEsol relaxation of the host alone in the dipole's cell, with a search for lower electronic states, in our DFT code (630 atoms): 153 s on one H200.", "a search of a defect's sites and shapes, with the learned potential PET-MAD, 2 runs (243 to 630 atoms): 108 to 173 s each on 16 vCPUs (AMD EPYC).", "PBEsol relaxation of the defect in the dipole's cell, with a search for lower electronic states, in our DFT code, 4 runs (629 atoms): 133 to 137 s each on one H200.", "PBEsol single point of the host alone in the dipole's cell, on a finer mesh, in our DFT code (630 atoms): 138 s on one H200.", "PBEsol single point of the defect in the dipole's cell, on a finer mesh, in our DFT code (629 atoms): 137 s on one H200.", "r²SCAN single point of the defect in the dipole's cell, with a search for lower electronic states, in our DFT code (629 atoms): 247 s on one H200.", "r²SCAN single point of the host alone in the dipole's cell, with a search for lower electronic states, in our DFT code (630 atoms): 235 s on one H200.", "RPBE single point of the defect in the dipole's cell, with a search for lower electronic states, in our DFT code (629 atoms): 131 s on one H100.", "RPBE single point of the host alone in the dipole's cell, with a search for lower electronic states, in our DFT code (630 atoms): 135 s on one H200.", "PBEsol relaxation of the host alone in the perfect supercell, with a search for lower electronic states, in our DFT code (243 atoms): 627 s on 16 vCPUs (AMD EPYC).", "PBEsol relaxation of the defect in the perfect supercell, with a search for lower electronic states, in our DFT code (242 atoms): 591 s on 16 vCPUs (AMD EPYC).", "PBEsol single point of the host alone in the perfect supercell, on a finer mesh, in our DFT code (243 atoms): 26 s on one H100.", "PBEsol single point of the defect in the perfect supercell, on a finer mesh, in our DFT code (242 atoms): 28 s on one H200.", "r²SCAN single point of the defect in the perfect supercell, with a search for lower electronic states, in our DFT code (242 atoms): 958 s on 16 vCPUs (AMD EPYC).", "r²SCAN single point of the host alone in the perfect supercell, with a search for lower electronic states, in our DFT code (243 atoms): 1,103 s on 16 vCPUs (AMD EPYC).", "RPBE single point of the defect in the perfect supercell, with a search for lower electronic states, in our DFT code (242 atoms): 516 s on 16 vCPUs (AMD EPYC).", "RPBE single point of the host alone in the perfect supercell, with a search for lower electronic states, in our DFT code (243 atoms): 514 s on 16 vCPUs (AMD EPYC)."]}